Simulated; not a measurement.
{"material": "P6₃mc AlN(10-10) on P3₁21 Te(10-10)", "family": "junctions of semiconductors and insulators", "design": {"substrate": "Te", "film": "AlN", "fit": 1}, "method": "One abrupt interface between two stoichiometric slabs in vacuum, at 0 K, with the film strained to the substrate. Indices are on the axes of each space group's standard setting. Each crystal was relaxed beforehand in r²SCAN+rVV10 in VASP. The learned potential PET-MAD ranked its faces and endings, and with D3 chose the arrangement, and but for magnetic metals and some other magnets set the film's thinning and inner displacements and each slab's far face, which DFT holds as they are. r²SCAN+rVV10 in our DFT code (PAW, 480 eV, dipole correction) relaxed up to 6 Å on each side of the interface, and the same atoms of each slab alone, for up to three pairs of endings. The values are those of the pair with the highest work of separation less the cost of its two cuts, which is the potential's less what the bare slabs gain in DFT. Band edges are those of the unstrained bulk crystals in HSE06, plus any spin–orbit shift from r²SCAN in VASP, lined up by the atoms' potentials in each slab's middle, and followed to the interface along any field there.", "check_against_measurements": {"summary": "The valence offsets were compared with published measurements on 103 pairs, whatever face was measured, and the conduction offsets on 40, many of them derived from measured gaps. They were 0.91 and 0.93 eV off (root mean square). Half of the valence offsets were within 0.38 eV, but 19 missed by over 1 eV, and the worst by 3.9 eV. Sorted afterwards, those with a face that is said to be made neutral by a partly filled plane, or with a warning of a field, did no better than predicting no change, and those with a gap of over 6 eV were about 1.2 eV off. The work and the dipole are unchecked. About a fifth of the library was added after this comparison: most of its magnets, ordered alloys and semimetals, every crystal of over 24 atoms, and those with Pr, Nd or a noble gas.", "properties": {"valence offset": {"bar": "missed, with a mean error in a change of 0.92 eV, against a bar of 0.35 and 1.76 for predicting no change", "least_change_taken_as_resolved": "0.95 eV"}, "conduction offset": {"bar": "missed, with a mean error in a change of 0.70 eV, against a bar of 0.35 and 1.42 for predicting no change", "least_change_taken_as_resolved": "0.95 eV"}}}, "warnings": ["Nothing tests how far the two crystals would react in time, or whether this interface could be grown. Other faces, endings or oxygen contents can give very different values."], "caution": "Some of these results are doubtful; see the notes after them.", "substrate": {"formula": "Te", "space_group": "P3_121", "lattice_lengths_A": [4.467, 4.467, 5.95], "face": "(10-10)", "cells_in_the_ending": 1, "outer_planes_before_relaxing": "Te, Te at 1.0 Å, Te at 2.1 Å", "hse06_gap_eV": 0.41, "r2scan_rvv10_gap_without_spin_orbit_coupling_eV": 0.34, "spin_orbit_coupling_included": true, "bare_ionisation_energy_eV": 4.7, "bare_electron_affinity_eV": 4.29}, "film": {"formula": "AlN", "space_group": "P6_3mc", "lattice_lengths_A": [3.102, 3.102, 4.972], "face": "(10-10)", "cells_in_the_ending": 1, "outer_planes_before_relaxing": "AlN, AlN at 0.9 Å, AlN at 2.7 Å", "on_the_relaxed_bare_face": "each element's outermost atom lies at a depth of 0.0 Å for N and 0.2 Å for Al", "note": "The lattice lengths are the unstrained crystal's, and the bare levels the strained film's.", "hse06_gap_eV": 5.64, "r2scan_rvv10_gap_without_spin_orbit_coupling_eV": 4.88, "spin_orbit_coupling_included": false, "bare_ionisation_energy_eV": 6.85, "bare_electron_affinity_eV": 1.21}, "fit": "7 cells of AlN(10-10) on 4 of Te(10-10), with [1-21-3] along [0001], in 106.3 Å² and 268 atoms; the film is strained by +1.6% and −3.1% in the plane and +0.6% along its normal", "values": {"valence_offset_eV": -1.98, "conduction_offset_eV": 3.25, "work_of_separation_J_per_m2": 0.73, "shortest_distance_across_A": 2.07, "interface_dipole_eV": 0.17, "alignment": "straddling (type I), with the lower conduction edge in Te and the higher valence edge in Te"}, "standard_errors": {}, "definitions": {"valence_offset_eV": "The film's valence edge less the substrate's.", "conduction_offset_eV": "The film's conduction edge less the substrate's.", "work_of_separation_J_per_m2": "The energy to part the interface into two relaxed slabs, with the film still strained.", "shortest_distance_across_A": "The shortest distance between an atom of the substrate and one of the film.", "interface_dipole_eV": "How far joining raises the film's levels against the substrate's, from where a common vacuum level puts them."}, "search": ["the learned potential PET-MAD, with D3's dispersion, relaxed 32 placings, and has a work of separation of 0.81 J/m² for this one", "Te ends, before relaxing and in one cell of its face, in Te, Te at 1.0 Å, Te at 2.1 Å", "AlN ends, before relaxing and in one cell of its face, in AlN, AlN at 0.9 Å, AlN at 2.7 Å"], "other_endings": [], "bonding": "shortest distance across 2.07 Å (N–Te, the film's atom first); contacts within 1.17 times their covalent radii and 0.7 Å of both atoms' shortest: N–Te 1.9 per nm² at 2.07–2.21 Å, Al–Te 3.8 per nm² at 2.70–2.86 Å", "structure": {"cell_A": [[0.0, 5.95, 0.0], [-17.866, 0.0, 0.0], [0.0, 0.0, 53.76]], "symbols": "Te Te Te Te Te Te Te Te Te Te Te Te Te Te Te Te Te Te Te Te Te Te Te Te Te Te Te Te Te Te Te Te Te Te Te Te Te Te Te Te Te Te Te Te Te Te Te Te Te Te Te Te Te Te Te Te Te Te Te Te Te Te Te Te Te Te Te Te Te Te Te Te Al N Al N Al N Al N Al N Al N Al N Al N Al N Al N Al N Al N Al N Al N Al N Al N Al N Al N Al N Al N Al N Al N Al N Al N Al N Al N Al N Al N Al N Al N Al N Al N Al N Al N Al N Al N Al N Al N Al N Al N Al N Al N Al N Al N Al N Al N Al N Al N Al N Al N Al N Al N Al N Al N Al N Al N Al N Al N Al N Al N Al N Al N Al N Al N Al N Al N Al N Al N Al N Al N Al N Al N Al N Al N Al N Al N Al N Al N Al N Al N Al N Al N Al N Al N Al N Al N Al N Al N Al N Al N Al N Al N Al N Al N Al N Al N Al N Al N", "substrate_atoms": 72, "positions_from_the_learned_potential_A": [[-10.65, 5.84, 6.56], [-12.33, 1.9, 7.47], [-10.58, 3.88, 8.58], [-12.83, 5.94, 10.48], [-10.12, 1.98, 11.49], [-12.81, 3.97, 12.52], [-10.57, 0.0, 14.33], [-12.35, 1.98, 15.36], [-10.57, 3.97, 16.38], [-12.81, 0.0, 18.2], [-10.12, 1.98, 19.23], [-12.81, 3.97, 20.25], [-10.57, 0.0, 22.07], [-12.35, 1.98, 23.09], [-10.67, 4.0, 24.1], [-11.73, 0.01, 27.63], [-9.82, 2.27, 27.47], [-13.62, 3.23, 28.27], [-6.18, 5.84, 6.56], [-7.86, 1.9, 7.47], [-6.12, 3.88, 8.58], [-8.36, 5.94, 10.48], [-5.65, 1.98, 11.49], [-8.34, 3.97, 12.52], [-6.11, 0.0, 14.33], [-7.88, 1.98, 15.36], [-6.11, 3.97, 16.38], [-8.34, 0.0, 18.2], [-5.65, 1.98, 19.23], [-8.34, 3.97, 20.25], [-6.11, 0.0, 22.07], [-7.88, 1.98, 23.09], [-6.02, 4.05, 24.19], [-8.14, 0.45, 26.03], [-5.5, 2.05, 26.94], [-7.46, 4.14, 27.67], [-1.72, 5.84, 6.56], [-3.4, 1.9, 7.47], [-1.65, 3.88, 8.58], [-3.89, 5.94, 10.48], [-1.18, 1.98, 11.49], [-3.87, 3.97, 12.52], [-1.64, 0.0, 14.33], [-3.42, 1.98, 15.36], [-1.64, 3.97, 16.38], [-3.87, 0.0, 18.2], [-1.18, 1.98, 19.23], [-3.87, 3.97, 20.25], [-1.64, 0.0, 22.07], [-3.42, 1.98, 23.09], [-1.66, 3.91, 24.14], [-4.02, 5.77, 25.74], [-1.65, 1.44, 27.37], [-3.6, 4.1, 28.18], [-15.12, 5.84, 6.56], [-16.8, 1.9, 7.47], [-15.05, 3.88, 8.58], [-17.29, 5.94, 10.48], [-14.58, 1.98, 11.49], [-17.27, 3.97, 12.52], [-15.04, 0.0, 14.33], [-16.82, 1.98, 15.36], [-15.04, 3.97, 16.38], [-17.27, 0.0, 18.2], [-14.58, 1.98, 19.23], [-17.27, 3.97, 20.25], [-15.04, 0.0, 22.07], [-16.82, 1.98, 23.09], [-15.06, 3.98, 24.12], [-17.62, 5.38, 26.51], [-14.3, 0.91, 26.84], [-17.04, 2.87, 27.61], [-2.22, 4.69, 47.0], [-3.11, 0.25, 47.2], [-2.15, 1.59, 46.42], [-3.1, 3.22, 46.34], [-0.89, 5.45, 44.5], [-1.85, 1.12, 44.55], [-0.88, 2.45, 43.65], [-1.84, 4.09, 43.64], [-2.16, 4.59, 41.85], [-3.12, 0.27, 41.85], [-2.16, 1.61, 40.94], [-3.12, 3.24, 40.93], [-0.89, 5.44, 39.14], [-1.85, 1.12, 39.15], [-0.89, 2.46, 38.24], [-1.85, 4.09, 38.23], [-2.16, 4.59, 36.44], [-3.12, 0.27, 36.45], [-2.16, 1.61, 35.54], [-3.12, 3.24, 35.53], [-0.88, 5.43, 33.74], [-1.84, 1.11, 33.74], [-0.89, 2.46, 32.85], [-1.85, 4.08, 32.85], [-2.12, 4.57, 31.04], [-3.11, 0.24, 31.03], [-2.15, 1.59, 30.19], [-3.11, 3.18, 30.19], [-4.78, 2.99, 47.0], [-5.66, 4.5, 47.2], [-4.7, 5.84, 46.42], [-5.65, 1.52, 46.34], [-3.44, 3.75, 44.5], [-4.4, 5.37, 44.55], [-3.43, 0.75, 43.65], [-4.39, 2.39, 43.64], [-4.71, 2.89, 41.85], [-5.68, 4.52, 41.85], [-4.72, 5.86, 40.94], [-5.68, 1.54, 40.93], [-3.44, 3.74, 39.14], [-4.4, 5.37, 39.15], [-3.44, 0.76, 38.24], [-4.4, 2.39, 38.23], [-4.71, 2.89, 36.44], [-5.68, 4.52, 36.45], [-4.72, 5.86, 35.54], [-5.68, 1.54, 35.53], [-3.44, 3.73, 33.75], [-4.39, 5.37, 33.75], [-3.44, 0.76, 32.85], [-4.39, 2.39, 32.84], [-4.74, 2.83, 31.03], [-5.66, 4.48, 31.06], [-4.76, 5.89, 30.25], [-5.64, 1.49, 30.19], [-7.33, 1.29, 47.0], [-8.21, 2.8, 47.2], [-7.25, 4.14, 46.42], [-8.2, 5.77, 46.34], [-6.0, 2.05, 44.5], [-6.95, 3.67, 44.55], [-5.98, 5.0, 43.65], [-6.95, 0.69, 43.64], [-7.27, 1.19, 41.85], [-8.23, 2.82, 41.85], [-7.27, 4.16, 40.94], [-8.23, 5.79, 40.93], [-5.99, 2.04, 39.14], [-6.95, 3.67, 39.15], [-5.99, 5.01, 38.24], [-6.95, 0.69, 38.23], [-7.27, 1.19, 36.44], [-8.23, 2.82, 36.45], [-7.27, 4.16, 35.54], [-8.23, 5.79, 35.53], [-5.99, 2.04, 33.74], [-6.95, 3.67, 33.75], [-5.99, 5.03, 32.86], [-6.95, 0.7, 32.85], [-7.25, 1.2, 31.0], [-8.21, 2.82, 31.06], [-7.34, 4.29, 30.32], [-8.24, 5.83, 30.26], [-12.43, 3.84, 47.0], [-13.32, 5.35, 47.2], [-12.36, 0.74, 46.42], [-13.31, 2.37, 46.34], [-11.1, 4.6, 44.5], [-12.06, 0.27, 44.55], [-11.09, 1.6, 43.65], [-12.05, 3.24, 43.64], [-12.37, 3.74, 41.85], [-13.33, 5.37, 41.85], [-12.37, 0.76, 40.94], [-13.33, 2.39, 40.93], [-11.1, 4.59, 39.14], [-12.06, 0.27, 39.15], [-11.1, 1.61, 38.24], [-12.06, 3.24, 38.23], [-12.37, 3.74, 36.44], [-13.33, 5.37, 36.45], [-12.37, 0.76, 35.54], [-13.33, 2.39, 35.53], [-11.1, 4.58, 33.75], [-12.06, 0.26, 33.75], [-11.1, 1.61, 32.87], [-12.07, 3.23, 32.85], [-12.31, 3.73, 31.07], [-13.32, 5.34, 31.03], [-12.34, 0.71, 30.17], [-13.31, 2.35, 30.14], [-9.88, 5.54, 47.0], [-10.76, 1.1, 47.2], [-9.81, 2.44, 46.42], [-10.75, 4.07, 46.34], [-8.55, 0.35, 44.5], [-9.5, 1.97, 44.55], [-8.54, 3.3, 43.65], [-9.5, 4.94, 43.64], [-9.82, 5.44, 41.85], [-10.78, 1.12, 41.85], [-9.82, 2.46, 40.94], [-10.78, 4.09, 40.93], [-8.54, 0.34, 39.14], [-9.5, 1.97, 39.15], [-8.54, 3.31, 38.24], [-9.5, 4.94, 38.23], [-9.82, 5.44, 36.44], [-10.78, 1.12, 36.45], [-9.82, 2.46, 35.54], [-10.78, 4.09, 35.53], [-8.54, 0.34, 33.74], [-9.51, 1.97, 33.75], [-8.55, 3.33, 32.87], [-9.52, 4.95, 32.86], [-9.82, 5.43, 31.02], [-10.8, 1.12, 31.06], [-9.84, 2.52, 30.28], [-10.76, 4.07, 30.21], [-14.99, 2.14, 47.0], [-15.87, 3.65, 47.2], [-14.91, 4.99, 46.42], [-15.86, 0.67, 46.34], [-13.65, 2.9, 44.5], [-14.61, 4.52, 44.55], [-13.64, 5.85, 43.65], [-14.6, 1.54, 43.64], [-14.92, 2.04, 41.85], [-15.88, 3.67, 41.85], [-14.92, 5.01, 40.94], [-15.88, 0.69, 40.93], [-13.65, 2.89, 39.14], [-14.61, 4.52, 39.15], [-13.65, 5.86, 38.24], [-14.61, 1.54, 38.23], [-14.92, 2.04, 36.44], [-15.88, 3.67, 36.45], [-14.92, 5.01, 35.54], [-15.88, 0.69, 35.53], [-13.66, 2.89, 33.75], [-14.61, 4.52, 33.75], [-13.65, 5.87, 32.86], [-14.6, 1.54, 32.82], [-14.97, 2.0, 31.02], [-15.86, 3.65, 31.05], [-14.99, 5.08, 30.28], [-15.87, 0.67, 30.16], [-17.54, 0.44, 47.0], [-0.56, 1.95, 47.2], [-17.46, 3.29, 46.42], [-0.55, 4.92, 46.34], [-16.21, 1.2, 44.5], [-17.16, 2.82, 44.55], [-16.19, 4.15, 43.65], [-17.15, 5.79, 43.64], [-17.48, 0.34, 41.85], [-0.57, 1.97, 41.85], [-17.48, 3.31, 40.94], [-0.57, 4.94, 40.93], [-16.2, 1.19, 39.14], [-17.16, 2.82, 39.15], [-16.2, 4.16, 38.24], [-17.16, 5.79, 38.23], [-17.48, 0.34, 36.44], [-0.57, 1.97, 36.45], [-17.48, 3.31, 35.54], [-0.57, 4.94, 35.53], [-16.2, 1.18, 33.74], [-17.15, 2.82, 33.74], [-16.21, 4.18, 32.86], [-17.16, 5.8, 32.84], [-17.47, 0.33, 30.98], [-0.56, 1.97, 31.03], [-17.52, 3.41, 30.25], [-0.58, 4.94, 30.21]], "relaxed_positions_A": [[-10.65, 5.84, 6.56], [-12.33, 1.9, 7.47], [-10.58, 3.88, 8.58], [-12.83, 5.94, 10.48], [-10.12, 1.98, 11.49], [-12.81, 3.97, 12.52], [-10.57, 0.0, 14.33], [-12.35, 1.98, 15.36], [-10.57, 3.97, 16.38], [-12.81, 0.0, 18.2], [-10.12, 1.98, 19.23], [-12.81, 3.97, 20.25], [-10.57, 0.0, 22.07], [-12.35, 1.98, 23.09], [-10.67, 4.01, 24.1], [-11.77, -0.02, 27.64], [-9.78, 2.26, 27.43], [-13.54, 3.21, 28.31], [-6.18, 5.84, 6.56], [-7.86, 1.9, 7.47], [-6.12, 3.88, 8.58], [-8.36, 5.94, 10.48], [-5.65, 1.98, 11.49], [-8.34, 3.97, 12.52], [-6.11, 0.0, 14.33], [-7.88, 1.98, 15.36], [-6.11, 3.97, 16.38], [-8.34, 0.0, 18.2], [-5.65, 1.98, 19.23], [-8.34, 3.97, 20.25], [-6.11, 0.0, 22.07], [-7.88, 1.98, 23.09], [-6.02, 3.97, 24.11], [-8.12, 0.33, 26.02], [-5.49, 1.88, 26.87], [-7.46, 4.05, 27.63], [-1.72, 5.84, 6.56], [-3.4, 1.9, 7.47], [-1.65, 3.88, 8.58], [-3.89, 5.94, 10.48], [-1.18, 1.98, 11.49], [-3.87, 3.97, 12.52], [-1.64, 0.0, 14.33], [-3.42, 1.98, 15.36], [-1.64, 3.97, 16.38], [-3.87, 0.0, 18.2], [-1.18, 1.98, 19.23], [-3.87, 3.97, 20.25], [-1.64, 0.0, 22.07], [-3.42, 1.98, 23.09], [-1.67, 3.92, 24.11], [-3.93, 5.71, 25.76], [-1.68, 1.44, 27.24], [-3.6, 3.94, 28.21], [-15.12, 5.84, 6.56], [-16.8, 1.9, 7.47], [-15.05, 3.88, 8.58], [-17.29, 5.94, 10.48], [-14.58, 1.98, 11.49], [-17.27, 3.97, 12.52], [-15.04, 0.0, 14.33], [-16.82, 1.98, 15.36], [-15.04, 3.97, 16.38], [-17.27, 0.0, 18.2], [-14.58, 1.98, 19.23], [-17.27, 3.97, 20.25], [-15.04, 0.0, 22.07], [-16.82, 1.98, 23.09], [-15.03, 3.97, 24.08], [-17.58, 5.48, 26.37], [-14.24, 0.99, 26.78], [-17.08, 3.03, 27.6], [-2.24, 4.69, 47.03], [-3.12, 0.24, 47.24], [-2.16, 1.58, 46.45], [-3.11, 3.22, 46.38], [-0.91, 5.44, 44.54], [-1.86, 1.11, 44.58], [-0.89, 2.45, 43.68], [-1.85, 4.08, 43.67], [-2.17, 4.58, 41.88], [-3.14, 0.26, 41.89], [-2.18, 1.61, 40.97], [-3.14, 3.24, 40.97], [-0.9, 5.43, 39.18], [-1.86, 1.11, 39.18], [-0.9, 2.46, 38.27], [-1.86, 4.09, 38.27], [-2.17, 4.58, 36.48], [-3.14, 0.26, 36.48], [-2.18, 1.61, 35.57], [-3.14, 3.24, 35.56], [-0.89, 5.42, 33.76], [-1.85, 1.11, 33.77], [-0.9, 2.45, 32.87], [-1.86, 4.07, 32.87], [-2.14, 4.56, 31.06], [-3.12, 0.22, 31.06], [-2.15, 1.56, 30.23], [-3.11, 3.14, 30.21], [-4.79, 2.99, 47.03], [-5.67, 4.49, 47.24], [-4.71, 5.83, 46.45], [-5.66, 1.52, 46.38], [-3.46, 3.74, 44.54], [-4.41, 5.36, 44.58], [-3.44, 0.75, 43.68], [-4.41, 2.38, 43.67], [-4.73, 2.88, 41.88], [-5.69, 4.51, 41.89], [-4.73, 5.86, 40.97], [-5.69, 1.54, 40.97], [-3.45, 3.73, 39.18], [-4.41, 5.36, 39.18], [-3.45, 0.76, 38.27], [-4.41, 2.39, 38.27], [-4.73, 2.88, 36.48], [-5.69, 4.51, 36.48], [-4.73, 5.86, 35.57], [-5.69, 1.54, 35.56], [-3.45, 3.73, 33.78], [-4.41, 5.36, 33.78], [-3.46, 0.76, 32.88], [-4.4, 2.39, 32.87], [-4.76, 2.82, 31.06], [-5.67, 4.48, 31.08], [-4.78, 5.9, 30.29], [-5.66, 1.5, 30.22], [-7.34, 1.29, 47.03], [-8.23, 2.79, 47.24], [-7.27, 4.13, 46.45], [-8.22, 5.77, 46.38], [-6.01, 2.04, 44.54], [-6.96, 3.66, 44.58], [-6.0, 5.0, 43.68], [-6.96, 0.68, 43.67], [-7.28, 1.18, 41.88], [-8.24, 2.81, 41.89], [-7.28, 4.16, 40.97], [-8.24, 5.79, 40.97], [-6.0, 2.03, 39.18], [-6.96, 3.66, 39.18], [-6.0, 5.01, 38.27], [-6.96, 0.69, 38.27], [-7.28, 1.18, 36.48], [-8.24, 2.81, 36.48], [-7.28, 4.16, 35.57], [-8.24, 5.79, 35.56], [-6.0, 2.03, 33.77], [-6.96, 3.67, 33.78], [-6.01, 5.03, 32.88], [-6.96, 0.7, 32.88], [-7.27, 1.19, 31.03], [-8.22, 2.83, 31.08], [-7.35, 4.29, 30.32], [-8.25, 5.83, 30.28], [-12.45, 3.84, 47.03], [-13.33, 5.34, 47.24], [-12.37, 0.73, 46.45], [-13.32, 2.37, 46.38], [-11.11, 4.59, 44.54], [-12.07, 0.26, 44.58], [-11.1, 1.6, 43.68], [-12.06, 3.23, 43.67], [-12.38, 3.73, 41.88], [-13.34, 5.36, 41.89], [-12.38, 0.76, 40.97], [-13.34, 2.39, 40.97], [-11.11, 4.58, 39.18], [-12.07, 0.26, 39.18], [-11.11, 1.61, 38.27], [-12.07, 3.24, 38.27], [-12.38, 3.73, 36.48], [-13.34, 5.36, 36.48], [-12.38, 0.76, 35.57], [-13.34, 2.39, 35.56], [-11.1, 4.58, 33.78], [-12.08, 0.25, 33.78], [-11.11, 1.6, 32.89], [-12.08, 3.22, 32.88], [-12.32, 3.73, 31.1], [-13.33, 5.33, 31.06], [-12.35, 0.7, 30.2], [-13.31, 2.34, 30.17], [-9.89, 5.54, 47.03], [-10.78, 1.09, 47.24], [-9.82, 2.43, 46.45], [-10.77, 4.07, 46.38], [-8.56, 0.34, 44.54], [-9.52, 1.96, 44.58], [-8.55, 3.3, 43.68], [-9.51, 4.93, 43.67], [-9.83, 5.43, 41.88], [-10.79, 1.11, 41.89], [-9.83, 2.46, 40.97], [-10.79, 4.09, 40.97], [-8.56, 0.33, 39.18], [-9.52, 1.96, 39.18], [-8.56, 3.31, 38.27], [-9.52, 4.94, 38.27], [-9.83, 5.43, 36.48], [-10.79, 1.11, 36.48], [-9.83, 2.46, 35.57], [-10.79, 4.09, 35.56], [-8.55, 0.33, 33.77], [-9.52, 1.96, 33.78], [-8.56, 3.32, 32.88], [-9.53, 4.94, 32.88], [-9.82, 5.42, 31.04], [-10.8, 1.11, 31.08], [-9.84, 2.51, 30.28], [-10.77, 4.06, 30.23], [-15.0, 2.14, 47.03], [-15.88, 3.64, 47.24], [-14.92, 4.98, 46.45], [-15.87, 0.67, 46.38], [-13.67, 2.89, 44.54], [-14.62, 4.51, 44.58], [-13.65, 5.85, 43.68], [-14.62, 1.53, 43.67], [-14.94, 2.03, 41.88], [-15.9, 3.66, 41.89], [-14.94, 5.01, 40.97], [-15.9, 0.69, 40.97], [-13.66, 2.88, 39.18], [-14.62, 4.51, 39.18], [-13.66, 5.86, 38.27], [-14.62, 1.54, 38.27], [-14.94, 2.03, 36.48], [-15.9, 3.66, 36.48], [-14.94, 5.01, 35.57], [-15.9, 0.69, 35.56], [-13.67, 2.88, 33.78], [-14.62, 4.51, 33.78], [-13.66, 5.86, 32.88], [-14.61, 1.54, 32.84], [-14.99, 1.99, 31.04], [-15.88, 3.65, 31.07], [-15.0, 5.08, 30.29], [-15.88, 0.67, 30.18], [-17.55, 0.44, 47.03], [-0.57, 1.94, 47.24], [-17.48, 3.28, 46.45], [-0.56, 4.92, 46.38], [-16.22, 1.19, 44.54], [-17.17, 2.81, 44.58], [-16.21, 4.15, 43.68], [-17.17, 5.78, 43.67], [-17.49, 0.33, 41.88], [-0.58, 1.96, 41.89], [-17.49, 3.31, 40.97], [-0.58, 4.94, 40.97], [-16.21, 1.18, 39.18], [-17.17, 2.81, 39.18], [-16.21, 4.16, 38.27], [-17.17, 5.79, 38.27], [-17.49, 0.33, 36.48], [-0.58, 1.96, 36.48], [-17.49, 3.31, 35.57], [-0.58, 4.94, 35.56], [-16.21, 1.18, 33.77], [-17.17, 2.81, 33.77], [-16.22, 4.17, 32.88], [-17.17, 5.8, 32.86], [-17.48, 0.32, 31.0], [-0.56, 1.97, 31.05], [-17.54, 3.42, 30.26], [-0.6, 4.95, 30.24]], "largest_force_eV_per_A": 0.077}, "notes_on_the_results": {"warnings": ["The joined cell has rearranged, moving an atom of Te in Te by 2.0 Å, and another search could end elsewhere."]}, "run_times": ["structure search with the learned potential PET-MAD and D3 (268 atoms): 671 s on 16 vCPUs (AMD EPYC).", "r²SCAN+rVV10 potentials and edges of a bulk crystal in our DFT code, 2 runs (3 to 4 atoms): 4 s each on 16 vCPUs (AMD EPYC).", "HSE06 band edges of a bulk crystal in our DFT code, 2 runs (3 to 4 atoms): 7 to 8 s each on 16 vCPUs (AMD EPYC, Intel Xeon).", "r²SCAN+rVV10 relaxation of a slab in our DFT code, 3 runs (72 to 268 atoms): 131 to 1,539 s each on 16 vCPUs (AMD EPYC, Intel Xeon).", "r²SCAN+rVV10 single point of a slab in our DFT code, 3 runs (72 to 268 atoms): 61 to 485 s each on 16 vCPUs (AMD EPYC)."]}